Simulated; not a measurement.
{"reaction": "Hf(CH3O)(MeCp)2(CH3) + SiH(NH2)3 → HfH(CH3O)(MeCp)(CH3) + Si(NH2)3(cyclo[C(CH3)CHCHCHCH])", "site": "SiH(NH2)3 stands for a hydride on nitride. The surface is silicon nitride.", "what": "Exchange. It breaks Hf–C and Si–H, and makes Hf–H and Si–C.", "abbreviations": {"MeCp": "methylcyclopentadienyl, C6H7"}, "about": "In area-selective deposition, unwanted growth often starts at a few sites or flaws of the surface that should stay bare. This is one first reaction at such a site, of a precursor, a fragment of one, an inhibitor, a co-reactant or a by-product. The second reactant is a small molecule that stands for one site of a surface, and its other groups only cap the bonds that would go on into the solid. It's free in the gas, so it lacks the solid's stiffness, crowding and neighbouring sites, and a cap that bends round and binds can set a value or a trend. Each molecule is taken as a monomer, though some dimerise, as many of Al's do. The entropies and rates are those of two free molecules, so they don't give a chance of sticking to a surface. The reaction was listed by rule, so the same pair may react faster in another way, and its molecules may never have been made. A complex may be held by a cap, and needn't be the lowest. Formulas show which atoms were joined at the start, and no multiple bonds.", "method": {"program": "PySCF 2.15.1, in Gaussian basis sets with density fitting. Elements beyond Kr have scalar-relativistic core potentials, and lighter ones no relativity.", "search": "The learned potential OrbMol-v2 searched each molecule's shapes, conformers and spins. It sought the path from random guesses with the bonds half made, and by drawing the free molecules together, and followed each saddle down on both sides. Isomers of one complex are taken to interconvert freely.", "structures": "The lowest few forms of each molecule and the lowest path's saddles were relaxed in ωB97X-D3(BJ), in def2-TZVP with def2-SVP on C and H. So were that path's intermediates, and the reactants' complex and the deepest one where the potential binds them by over 34 kJ/mol, in one whole spin. That functional also gave the harmonic vibrations (by finite differences), the dipoles, the Mayer bond orders and the Hirshfeld charges, whose free atoms are spherical, spin-restricted Hartree–Fock ones.", "energies": "Single points on those structures in def2-TZVPD, with no counterpoise correction. ωB97M-V is the main method, and each molecule has the spin that is lowest in it. Open shells are unrestricted, and so is a singlet saddle, pair's complex or molecule with a partly filled d shell, where ωB97X-D3(BJ) finds that lower. Those states were tested for stability only in that functional, from which the others start. The d⁰ molecules of Cr, Ru and Os were tested too, unless a doubt says otherwise, but are taken as open shells only where all four functionals prefer that by 8 kJ/mol or more, since exact exchange favours it. Other singlet molecules are restricted and untested. r²SCAN has no exact exchange, and usually puts barriers too low. Spin–orbit coupling is left out, but for the levels of free O, OH and halogen atoms, which are from separate first-order PBE0 runs in our DFT code.", "thermal_terms": "Ideal gases at 1 bar, of rigid rotors with unscaled harmonic vibrations, each in one conformer. The entropy of modes under about 100 cm⁻¹ is damped by Grimme's formula. All the methods share these terms.", "rates": "Transition-state theory from the free reactants over each saddle, with Eckart's tunnelling. That is in series with their meeting, as hard spheres 5 Å across, and with the products' parting, by detailed balance with such a meeting (or for a single product, with its falling apart at kT/h). They're forward rates, in the limit of high pressure, with any complex in a steady state. An error of 10 kJ/mol changes one eightfold at 300 °C. The shared entropies' error can be tenfold too, and isn't in the spread."}, "known_errors": ["Against measurements on small molecules, ωB97M-V missed three of our five marks. Its reaction enthalpies are off by 7 kJ/mol on average (8%) in 27 cases with no transition metal, which passed, and by 20 (24%) in 14 with one, which missed. Its 16 rates of abstraction are off threefold on average, which passed. Its 12 other rates are off twentyfold, and their changes between like cases by 106%, which missed. The worst are its only two of transition metals: Ti(NMe2)4 with NH3 is ten million times too slow, for no known reason, and Fe(CO)4 with H2, which changes spin, 20,000 times too fast. Its 20 activation energies are off by 7 kJ/mol (42%), which missed. In that order CCSD(T), which lacks that Ti case, is off by 6%, 16%, elevenfold, eightfold and 21%. Four more cases have no calculated rate. Nearly all the rates are of silanes and germanes, and none is of Mo, W, Ru, Rh or Ir, nor of an exchange between centres, a silylation, an addition to an oxo or a transfer of O.", "In 47 random cases with a rate, most of them small, a separate search from other random starts gave one over ten times higher in 1 (2%), by 300,000 times, and over ten times lower in 2.", "DFT refines only the potential's lowest saddle for a stage, unless that fails. ", "No site's model was checked against a measurement on a surface. So a small difference between two sites may be chance."], "molecules": {"Hf(CH3O)(MeCp)2(CH3)": {"spin": "singlet", "reacting_bonds": ["Hf–C 2.50 Å, order 0.37; summed over that group's 5 donor atoms, 1.63"], "charges_e": ["Hf +0.56"], "dipole_D": 1.67, "symmetry_number": 1}, "SiH(NH2)3": {"spin": "singlet", "reacting_bonds": ["Si–H 1.49 Å, order 0.95"], "charges_e": ["Si +0.42"], "dipole_D": 1.11, "symmetry_number": 1}, "HfH(CH3O)(MeCp)(CH3)": {"spin": "singlet", "reacting_bonds": ["Hf–H 1.87 Å, order 0.96"], "charges_e": ["Hf +0.61"], "dipole_D": 2.32, "symmetry_number": 1}, "Si(NH2)3(cyclo[C(CH3)CHCHCHCH])": {"spin": "singlet", "reacting_bonds": ["Si–C 1.92 Å, order 0.86"], "charges_e": ["Si +0.45"], "dipole_D": 1.09, "symmetry_number": 1}}, "reaction_enthalpy_at_298_K_kJ_mol": {"ωB97M-V": 162.0, "PW6B95-D3(BJ)": 177.2, "PBE0-D3(BJ)": 157.4, "r²SCAN-D4": 158.0, "range": "19.8 kJ/mol, 12% of their mean size", "signs": "agree"}, "of_which_zero_point_kJ_mol": -11.6, "reaction_entropy_at_298_K_J_mol_K": 44.2, "ωB97M-V_reaction_free_energy_at_1_bar_kJ_mol": {"100 °C": 146.0, "200 °C": 142.3, "300 °C": 138.7, "400 °C": 135.0}, "paths": [{"whole_spin": "singlet", "tries": 200, "path": "The lowest that one search found. A lower one may exist.", "another_search": "Those tries were in two searches, and the other's path is 1.4 powers of ten slower at 300 °C in ωB97M-V.", "stages": [{"imaginary_mode_cm-1": "188i", "enthalpy_over_the_free_reactants_at_298_K_kJ_mol": {"ωB97M-V": 159.7, "PW6B95-D3(BJ)": 148.1, "PBE0-D3(BJ)": 147.3, "r²SCAN-D4": 147.5, "range": "12.4 kJ/mol, 8% of their mean size", "signs": "agree"}, "of_which_zero_point_kJ_mol": 7.0, "entropy_at_298_K_J_mol_K": -214.7, "parting": ["Hf–C 2.74 Å, order 0.26; summed over that group's 5 donor atoms, 0.42", "Si–H 1.57 Å, order 0.71"], "forming": ["Hf–H 2.33 Å, order 0.25", "Si–C 2.23 Å, order 0.56"], "other_bonds_between_the_two": ["Hf–Si 3.08 Å, order 0.22", "Hf–N 2.31 Å, order 0.53"], "charge_on_the_first_reactants_atoms_e": -0.02, "structure_Å": "Hf 0.00 0.00 0.00; C -1.30 -0.73 1.69; H -1.17 -0.05 2.56; H -2.38 -0.76 1.46; H -1.01 -1.74 2.03; C 1.69 4.34 -0.19; H 1.22 5.28 -0.50; H 2.57 4.59 0.43; H 2.06 3.84 -1.10; C 0.73 3.45 0.58; C -0.15 3.94 1.63; H -0.68 4.89 1.62; C -0.24 3.00 2.64; H -0.88 3.06 3.53; C 0.65 1.91 2.33; H 0.82 1.03 2.95; C 1.23 2.18 1.10; H 2.06 1.64 0.65; C 0.27 -3.51 -0.07; H 0.34 -4.43 -0.66; H -0.47 -3.67 0.73; H 1.25 -3.32 0.40; C -0.13 -2.35 -0.94; C 0.72 -1.61 -1.79; H 1.79 -1.76 -1.90; C -0.04 -0.60 -2.43; H 0.34 0.12 -3.15; C -1.39 -0.72 -1.98; H -2.21 -0.08 -2.29; C -1.43 -1.79 -1.06; H -2.32 -2.14 -0.53; C 2.59 -0.85 1.80; H 2.13 -1.24 2.73; H 3.37 -1.57 1.49; H 3.10 0.10 2.05; O 1.64 -0.68 0.81; N -1.35 2.42 -2.62; H -0.86 1.84 -3.28; H -2.03 3.00 -3.08; Si -0.67 2.82 -1.04; H 0.51 1.84 -1.34; N -1.22 4.46 -1.10; H -1.48 4.87 -1.98; H -1.03 5.15 -0.40; N -1.55 1.71 0.04; H -2.46 1.45 -0.32; H -1.65 2.04 1.00"}], "lowest_complexes_found": [{"what": "the products' complex", "enthalpy_over_the_free_reactants_at_298_K_kJ_mol": {"ωB97M-V": 70.9, "PW6B95-D3(BJ)": 83.4, "PBE0-D3(BJ)": 71.7, "r²SCAN-D4": 75.7, "range": "12.5 kJ/mol, 17% of their mean size", "signs": "agree"}, "entropy_at_298_K_J_mol_K": -199.6, "parting": ["Hf–C 4.47 Å, order 0.00", "Si–H 3.00 Å, order 0.00"], "forming": ["Hf–H 1.91 Å, order 0.95", "Si–C 1.90 Å, order 0.91"], "other_bonds_between_the_two": ["Hf–N 2.47 Å, order 0.33", "Hf–Si 3.11 Å, order 0.14", "Hf–N 2.43 Å, order 0.34"], "charge_on_the_first_reactants_atoms_e": -0.18}]}], "rates": {"°C": [100, 200, 300, 400], "log10_rate_constant_cm3_per_molecule_and_s": {"ωB97M-V": [-40.0, -35.2, -32.0, -29.7], "PW6B95-D3(BJ)": [-38.4, -33.9, -30.9, -28.8], "PBE0-D3(BJ)": [-38.3, -33.8, -30.8, -28.7], "r²SCAN-D4": [-38.3, -33.8, -30.9, -28.8], "range": [1.7, 1.4, 1.2, 1.0]}, "ωB97M-V_log10_chance_per_collision": [-30.5, -25.7, -22.5, -20.3], "ωB97M-V_limited_at_300_°C_by": "a saddle", "ωB97M-V_tunnelling_factor_at_the_highest_saddle": [1.0, 1.0, 1.0, 1.0]}, "doubts": ["Some of these results are doubtful; see the notes after them."], "notes_on_the_results": {"doubts": ["The highest saddle is also held by another of the model's groups (Hf–N 2.31 Å, order 0.53). Unless that is a neighbouring group of the site itself, a surface may not offer it, so the saddle may lie too low."]}, "run_times": ["search over shapes, conformers and spins, with the learned potential OrbMol-v2 (36 atoms): 297 s on 16 vCPUs (AMD EPYC).", "ωB97X-D3(BJ) relaxations and vibrations, and single points in four functionals, in PySCF (36 atoms): 8,254 s on 16 vCPUs (AMD EPYC).", "search over shapes, conformers and spins, with the learned potential OrbMol-v2, 3 runs (11 to 24 atoms): 30 to 134 s each on 4 vCPUs (AMD EPYC).", "ωB97X-D3(BJ) relaxations and vibrations, and single points in four functionals, in PySCF, 3 runs (11 to 24 atoms): 147 to 3,829 s each on 8 vCPUs (AMD EPYC, Intel Xeon).", "search for a reaction's path, with the learned potential OrbMol-v2 (47 atoms): 2,877 s on 16 vCPUs (Intel Xeon).", "ωB97X-D3(BJ) saddle search and vibrations, and single points in four functionals, in PySCF, 2 runs (47 atoms): 8,817 to 10,957 s each on 32 vCPUs (AMD EPYC).", "ωB97X-D3(BJ) relaxation of a complex, its vibrations, and single points in four functionals, in PySCF, 2 runs (47 atoms): 10,667 to 13,943 s each on 32 vCPUs (AMD EPYC).", "search for a reaction's path, with the learned potential OrbMol-v2 (47 atoms): 2,338 s on 32 vCPUs (Intel Xeon)."]}